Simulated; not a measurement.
{"film": "amorphous In–Ga–Zn oxide (In:Ga:Zn = 3:1:1)", "defect": "two H in an oxygen vacancy", "series": "Pairs of H in oxygen vacancies in amorphous In–Ga–Zn oxide (In:Ga:Zn = 3:1:1), from site to site", "method": "Plane-wave PAW DFT in our DFT code, at the one k-point (¼, ¼, ¼) and at the film's own fixed lattice. r²SCAN found the structures, with the middle of a smooth cutoff at 330 eV in the searches and then at 540 eV. HSE06, DD-PBE0 and HISS are single points at those structures, at 510 eV. DD-PBE0 has 1/ε∞ = 0.26 of exact exchange, by the film's calculated ε∞, and HISS is a double range-separated hybrid. An even number of electrons was relaxed without spin, and then tested for a lower magnetic state in r²SCAN, but in the hybrids only at saddles with a narrow gap. \"HSE06, relaxed\" is no single point, but has each structure converged again in HSE06. At each charge DFT relaxed starting structures about the site, and for a full shell that stayed there a learned potential proposed more. The lowest form at the site was taken, which needn't be the lowest in the cell. Where hops were searched, it then settled, step by step, into any lower minimum that it reaches with its electrons kept, either over less than 0.2 eV or, if that minimum is no hop away, by a way no higher than its lowest hop. Values are for the settled form unless they say otherwise. At charge 0 only forms with both H on metals were searched, and others may lie lower. At +2, which was searched less widely, the pair is H₂, or one H on metal with a hydroxyl near it. A hop moves an O or H by over 1.5 Å to another site, or changes what an H is bonded to. It keeps any trapped electrons at every minimum and saddle on its way, and in r²SCAN has a barrier back of at least 0.15 eV. Its barrier is r²SCAN's highest saddle over the start, with no zero-point energy or correction for images. Where it has several, those within 0.1 eV of that one were tested too, and some lower ones, as where its prefactor is large. Its rate adds the waiting time over any of them that lengthens the wait by a quarter or more in some method. An untested one may still be the slowest. A rate is along that one way, and counts no time in any minimum but the start. A hop's end may fall further. A single hop may be undone, so these aren't the activation energies of diffusion. Climbing-image nudged elastic bands (NEBs) ran towards the likeliest neighbouring minima. A saddle was sought at each hump, and any that converged was relaxed down both sides, until saddles, or NEBs with no hump, joined the two ends, or a few rounds had run. The lowest hops found are given, with each sort of end in turn. Rates are from harmonic transition-state theory with quantum modes and no thermal expansion, times Skodje and Truhlar's tunnelling factor for a parabolic barrier. A prefactor is one saddle's rate divided by exp(−barrier/kT), so it includes the zero-point energy, which the barrier leaves out. Every method's rate has r²SCAN's prefactor, in which any other mode within 15 cm⁻¹ of zero counts as 15. The modes are the whole cell's, at the lower cutoff. Structures and charges are r²SCAN's. In, Ga and Zn count as bonded to O within 2.65, 2.35 and 2.5 Å, and to H within 2.45, 2.2 and 2.25. A bond to O is broken or made if it passes that by 0.15 Å on both sides. Coordinates are in Å from the O, the vacant site, the H or the middle of two H.", "film's_making": "The film is modelled by 8 cubic, periodic and stoichiometric cells of 168 atoms, with no surface and no hydrogen of their own. A learned potential cooled each from a melt, at 10 K/ps from 1,900 to 700 K, at no pressure. r²SCAN relaxed the cells to zero pressure, though a cube keeps a shear stress of about 1 GPa, and aged them: it put a vacancy (neutral, and +2) or a proton at each O, or a hydride beside each metal atom, relaxed, undid that and relaxed again, and kept any form that was over 0.04 eV lower with no O–O or metal–metal bond. A wider search can still find lower ones. A sputtered or ALD film isn't made so, and its structure may differ.", "known_errors": "At 34 sites r²SCAN's search was repeated with twice the effort and another seed. Of their 50 lowest barriers, 37 stayed within 0.05 eV. The rest moved by a median of 24%, and three several-fold, mostly as the defect began in another form. At the full cutoff and with opposite finite differences, 12 hops' r²SCAN prefactors moved by 0.08 of a decade (root mean square; 20%), but the harmonic approximation itself wasn't tested. Converged again in cells eight times as large, in r²SCAN at the lower cutoff, 61 barriers moved by 0.10 eV (root mean square; 12% of their mean), and most where the defect rearranges the film widely. Nine more had saddles whose filled level lay over r²SCAN's conduction edge or within 0.3 eV of it, and at least four of those ionised. Even with their electrons kept at the defect, the nine fell by 25% on average (17% in HSE06 at those structures), and two by over 75%. At the same structures, 31 r²SCAN barriers differed in VASP by 0.05 eV (root mean square; 6%). Against the RPA at the same structures, 36 barriers of defects with H were on average 12% lower in r²SCAN, and 7 to 8% in HSE06 and DD-PBE0, while HISS's scattered by 12%. For 24 of bare vacancies, the root mean square difference was 5% in HSE06 and DD-PBE0, 10% in r²SCAN and 14% in HISS.", "lab_check": "We found no measured barrier or rate that is known to be this defect's, so these values are unchecked. Models of films' anneals and transistors' drift that were built on like calculations have missed their tests against measurements.", "cell": {"atoms": "In42 Ga14 Zn14 O98", "side_Å": 12.91, "film's_density_g/cm³": 6.27}, "site": "cell 7, site 113 (In2Ga), an O that was chosen at random, apart from its cell's others", "charges": [{"charge": "0", "start": {"vacant_O_site_in_the_perfect_film": {"its_metals_(and_how_many_O_each_has)": "Ga at 1.83 Å (4 O), In at 2.07 Å (5 O), In at 2.20 Å (6 O)", "Bader_charge_e": -1.27, "electron's_potential_energy_over_the_mean_at_O_eV": 0.08}, "hydrogen_is": "two H on metals", "hydrogen": [{"nearest_O_Å": 2.42, "its_metals": "Zn at 1.73 Å (4 O), In at 1.88 Å (3 O)", "other_H_Å": 2.51, "Bader_charge_e": -0.41}, {"nearest_O_Å": 2.644, "its_metals": "Ga at 1.63 Å (3 O), In at 1.94 Å (3 O)", "other_H_Å": 2.51, "Bader_charge_e": -0.44}]}, "search": "121 relaxations at neighbouring places, 31 NEBs and 33 saddles", "ionising": "It can give electrons to the conduction band, as it becomes one H on metal and a hydroxyl. In r²SCAN the lowest such way found has its top 1.04 eV over the start. That is only an upper bound, and has no rate, since the band lies well over its true edge at this k-point.", "hops": [{"hop": "H moves among the metals", "saddles_on_the_way": 3, "H_moves_Å": [2.44, 0.29], "film's_change": {"furthest_move": "In by 0.96 Å", "move_over_0.5_Å": "1 In, 1 Zn and 6 O", "bonds_broken": "5 In–O and 1 Zn–O", "bonds_made": "7 In–O, 3 Ga–O and 2 Zn–O"}, "saddle": {"its_unstable_mode_moves_most": "H", "hydrogen": [{"nearest_O_Å": 2.573, "its_metals": "In at 1.89 Å (5 O), In at 2.44 Å (5 O)", "other_H_Å": 3.23, "Bader_charge_e": -0.44}, {"nearest_O_Å": 2.533, "its_metals": "Ga at 1.68 Å (4 O), In at 1.98 Å (4 O)", "other_H_Å": 3.23, "Bader_charge_e": -0.45}], "atoms_within_3.5_Å_of_the_moving_H_xyz": "H 0.00 0.00 0.00; In -0.18 0.78 -1.71; In -2.40 -0.13 0.39; In 1.97 1.25 0.91; O 0.95 -0.98 -2.18; O -1.83 1.75 -0.49; O 0.87 2.48 -0.53; O 0.38 1.58 2.15; O -1.71 -2.18 0.21; O 1.24 -2.56 0.47; Ga 1.69 -2.34 -1.30; In -0.62 2.98 0.95; H 2.94 -0.44 1.27; O -2.29 -0.21 2.41", "imaginary_wavenumber_cm⁻¹": 271}, "end": {"hydrogen_is": "two H on metals", "hydrogen": [{"nearest_O_Å": 2.5, "its_metals": "In at 1.85 Å (5 O), In at 1.94 Å (5 O)", "other_H_Å": 3.982, "Bader_charge_e": -0.43}, {"nearest_O_Å": 2.536, "its_metals": "Ga at 1.67 Å (4 O), In at 1.98 Å (4 O)", "other_H_Å": 3.982, "Bader_charge_e": -0.45}]}, "end_over_the_start_eV": {"r²SCAN": 0.08, "HSE06": 0.16, "DD-PBE0": 0.17, "HISS": 0.38, "HSE06, relaxed": 0.18}, "barrier_eV": {"r²SCAN": 0.28, "HSE06": 0.33, "DD-PBE0": 0.34, "HISS": 0.54, "HSE06, relaxed": 0.37}, "barrier's_range_across_methods": {"eV": 0.26, "percent_of_their_mean": 69}, "zero-point_change_eV": -0.09, "rates": {"100 °C": {"prefactor_THz": 15.0, "log10_of_the_rate_per_second": {"r²SCAN": 9.4, "HSE06": 8.7, "DD-PBE0": 8.6, "HISS": 5.9, "HSE06, relaxed": 8.2}, "range_in_decades": 3.5, "H's_rate_over_D's": 1.5}, "250 °C": {"prefactor_THz": 9.3, "log10_of_the_rate_per_second": {"r²SCAN": 10.3, "HSE06": 9.8, "DD-PBE0": 9.7, "HISS": 7.8, "HSE06, relaxed": 9.4}, "range_in_decades": 2.5, "H's_rate_over_D's": 1.4}, "400 °C": {"prefactor_THz": 7.5, "log10_of_the_rate_per_second": {"r²SCAN": 10.8, "HSE06": 10.4, "DD-PBE0": 10.3, "HISS": 8.9, "HSE06, relaxed": 10.1}, "range_in_decades": 1.9, "H's_rate_over_D's": 1.3}}}, {"hop": "from two H on metals to one H on metal and a hydroxyl", "saddles_on_the_way": 1, "H_moves_Å": [0.28, 3.18], "film's_change": {"furthest_move": "Ga by 0.76 Å", "move_over_0.5_Å": "1 Ga and 1 O", "bonds_broken": "1 Ga–O", "bonds_made": "2 Ga–O"}, "saddle": {"its_unstable_mode_moves_most": "H", "hydrogen": [{"nearest_O_Å": 2.415, "its_metals": "Zn at 1.70 Å (3 O), In at 1.90 Å (3 O)", "other_H_Å": 2.966, "Bader_charge_e": -0.42}, {"nearest_O_Å": 1.56, "its_metals": "Ga at 1.70 Å (3 O), In at 1.99 Å (3 O)", "other_H_Å": 2.966, "Bader_charge_e": -0.2}], "atoms_within_3.5_Å_of_the_moving_H_xyz": "H 0.00 0.00 0.00; O 0.56 0.93 -1.12; Ga 0.99 -1.37 0.04; In -1.18 0.43 1.55; O 0.22 2.26 1.63; O 2.76 -0.87 0.15; In 1.54 2.51 -0.24; O 0.60 -2.51 -1.45; H -2.35 -1.06 1.46; O -2.32 2.00 -0.88; Zn 0.39 1.04 -2.99; O 1.01 -2.73 1.40; O -2.06 -1.30 -2.35; Ga -1.34 -2.76 -1.55", "imaginary_wavenumber_cm⁻¹": 975}, "end": {"hydrogen_is": "one H on metal and a hydroxyl", "hydrogen": [{"nearest_O_Å": 2.442, "its_metals": "Zn at 1.63 Å (3 O), In at 1.99 Å (3 O)", "other_H_Å": 4.106, "Bader_charge_e": -0.43}, {"nearest_O_Å": 0.997, "next_O_Å": 1.69, "between_those_O_Å": 2.68, "nearest_O's_metals": "Zn at 1.94 Å (4 O), In at 2.12 Å (6 O)", "other_H_Å": 4.106, "Bader_charge_e": 0.62}], "trapped_electrons": {"of_the_highest_filled_level": "Ga with 3 O has 10% (and gains 0.63 e), Zn with 3 O has 8% (and gains 0.09 e), In with 3 O has 7% (and gains 0.63 e)", "closest_of_those_metals": "Ga–In at 2.73 Å, against 3.04 in the perfect film"}}, "end_over_the_start_eV": {"r²SCAN": -0.95, "HSE06": -1.03, "DD-PBE0": -1.03, "HISS": -0.93, "HSE06, relaxed": -1.03}, "barrier_eV": {"r²SCAN": 1.12, "HSE06": 1.21, "DD-PBE0": 1.24, "HISS": 1.54, "HSE06, relaxed": 1.23}, "barrier's_range_across_methods": {"eV": 0.42, "percent_of_their_mean": 33}, "zero-point_change_eV": -0.11, "rates": {"100 °C": {"prefactor_THz": 370.0, "log10_of_the_rate_per_second": {"r²SCAN": -0.6, "HSE06": -1.8, "DD-PBE0": -2.2, "HISS": -6.3, "HSE06, relaxed": -2.1}, "range_in_decades": 5.7, "H's_rate_over_D's": 2.6}, "250 °C": {"prefactor_THz": 160.0, "log10_of_the_rate_per_second": {"r²SCAN": 3.4, "HSE06": 2.5, "DD-PBE0": 2.3, "HISS": -0.7, "HSE06, relaxed": 2.3}, "range_in_decades": 4.1, "H's_rate_over_D's": 1.9}, "400 °C": {"prefactor_THz": 110.0, "log10_of_the_rate_per_second": {"r²SCAN": 5.7, "HSE06": 5.0, "DD-PBE0": 4.8, "HISS": 2.5, "HSE06, relaxed": 4.8}, "range_in_decades": 3.2, "H's_rate_over_D's": 1.7}}}, {"hop": "from two H on metals to H₂", "saddles_on_the_way": 1, "H_moves_Å": [0.58, 2.82], "film's_change": {"furthest_move": "In by 0.92 Å", "move_over_0.5_Å": "1 In, 1 Ga and 1 O", "bonds_broken": "1 In–O and 1 Ga–O", "bonds_made": "2 In–O and 1 Ga–O"}, "saddle": {"its_unstable_mode_moves_most": "H", "hydrogen": [{"nearest_O_Å": 2.398, "its_metals": "Zn at 1.66 Å (3 O), In at 2.38 Å (4 O)", "other_H_Å": 1.149, "Bader_charge_e": -0.31}, {"nearest_O_Å": 2.452, "its_metals": "Ga at 1.93 Å (3 O), In at 2.05 Å (4 O)", "other_H_Å": 1.149, "Bader_charge_e": -0.16}], "atoms_within_3.5_Å_of_the_moving_H_xyz": "H 0.00 0.00 0.00; H -1.04 -0.06 0.49; Ga 1.66 -0.37 -0.91; In -0.22 2.00 -0.40; O -1.03 -2.06 -0.83; Zn -1.71 -1.15 1.54; O -0.08 -2.11 2.01; O 0.52 1.20 2.62; O 1.99 -2.17 -0.12; O -1.90 2.19 0.80; O 1.24 2.07 -1.95; Ga -0.56 -1.68 -2.55; O 1.33 -1.35 -2.58; In 1.31 -0.85 3.00; In 0.26 -3.44 0.29; O -1.32 -0.15 -3.21", "imaginary_wavenumber_cm⁻¹": 1228}, "end": {"hydrogen_is": "H₂", "hydrogen": [{"nearest_O_Å": 2.127, "its_metals": "Zn at 2.09 Å (3 O)", "other_H_Å": 0.766, "Bader_charge_e": -0.08}, {"nearest_O_Å": 1.84, "its_metals": "Zn at 2.07 Å (3 O)", "other_H_Å": 0.766, "Bader_charge_e": 0.06}], "trapped_electrons": {"of_the_highest_filled_level": "Ga with 3 O has 20% (and gains 0.65 e), In with 4 O has 15% (and gains 0.47 e)", "closest_of_those_metals": "Ga–In at 2.73 Å, against 3.04 in the perfect film"}}, "end_over_the_start_eV": {"r²SCAN": -0.15, "HSE06": -0.13, "DD-PBE0": -0.12, "HISS": -0.01, "HSE06, relaxed": -0.11}, "barrier_eV": {"r²SCAN": 1.18, "HSE06": 1.32, "DD-PBE0": 1.34, "HISS": 1.54, "HSE06, relaxed": 1.33}, "barrier's_range_across_methods": {"eV": 0.37, "percent_of_their_mean": 27}, "zero-point_change_eV": -0.11, "rates": {"100 °C": {"prefactor_THz": 460.0, "log10_of_the_rate_per_second": {"HSE06": -3.1, "DD-PBE0": -3.5, "HISS": -6.2, "HSE06, relaxed": -3.4}, "range_in_decades": 3.1, "H's_rate_over_D's": 4.2}, "250 °C": {"prefactor_THz": 130.0, "log10_of_the_rate_per_second": {"HSE06": 1.4, "DD-PBE0": 1.2, "HISS": -0.8, "HSE06, relaxed": 1.3}, "range_in_decades": 2.2, "H's_rate_over_D's": 2.3}, "400 °C": {"prefactor_THz": 79.0, "log10_of_the_rate_per_second": {"HSE06": 4.0, "DD-PBE0": 3.8, "HISS": 2.3, "HSE06, relaxed": 3.9}, "range_in_decades": 1.7, "H's_rate_over_D's": 1.9}}, "notes": ["At the saddle, in r²SCAN, the highest filled level lies over the conduction edge or within 0.3 eV of it, so in a larger cell the band may take its electrons."]}], "notes": ["It also shifts to and from a neighbouring place, over less than 0.2 eV and with too low a barrier back to count as a hop."]}], "note_on_the_runs": "A run of rough relaxations has up to four, with the time of all and the steps of the longest.", "run_times": ["rough r²SCAN relaxations of a search, in our DFT code, 32 runs (169 atoms): 294 to 775 s each on 8 vCPUs (AMD EPYC).", "rough r²SCAN bands, with their saddles and descents, in our DFT code, 31 runs (169 atoms): 111 to 2,995 s each on 8 vCPUs (AMD EPYC, Intel Xeon).", "r²SCAN saddle search and single point, in our DFT code, 4 runs (169 atoms): 282 to 352 s each on 8 vCPUs (AMD EPYC).", "single points in HSE06, DD-PBE0, HISS, with the search for lower states, in our DFT code, 6 runs (169 atoms): 37 to 100 s each on one H200.", "HSE06 saddle search and single point, in our DFT code, 3 runs (169 atoms): 27 to 29 s each on one H200.", "r²SCAN relaxation and single point, in our DFT code, 3 runs (169 atoms): 232 to 390 s each on 8 vCPUs (AMD EPYC).", "HSE06 relaxation and single point, in our DFT code, 3 runs (169 atoms): 21 to 26 s each on one H200.", "the whole cell's rough r²SCAN force constants, by finite differences, in our DFT code, 4 runs (169 atoms): 176 to 219 s each on one H200."]}